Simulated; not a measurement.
{"formula": "FrV2SbO8", "space_group": "P-3", "property": "orbital make-up of the electronic states", "method": {"name": "r²SCAN, with Löwdin's projections of the states", "program": "our DFT code", "known_error": "In our tests on 61 crystals, our DFT code and VASP agreed within 0.05 eV on a centre and 1 point on a share nine times in ten, but another choice of orbitals often changes a share by 10 to 60% of itself, and typically moves a centre by 0.1 eV, or by 0.3 for an early metal's d and 0.7 for a metal's p."}, "notes": ["Our DFT code projects the states on free atoms' orbitals, made orthogonal by Löwdin's method, and our own script averages over energy, so counts and shares are approximate.", "A shell's centre is the mean energy of the middle 80% of its filled states, over all its element's atoms, and its marks are the means around their 10% and 90% points. Its count includes its share of the bonds, so a formally empty shell has one too.", "What a shell has below the lowest energy that is counted, as in the 2s bands of N, O and F, is left out, so its count can be short.", "Energies are from the valence-band top, and states are counted down to −12 eV, or −17 for Sb 5s. A shell may have gaps between its marks, so its centre is a mean and needn't be a level. Weight in a distant band can pull a mark far out, and the centre too.", "The shares of the highest filled and the lowest empty state are means over any states that are degenerate with them. Those within 0.3 eV can differ, since a flatter band nearby can outweigh that state.", "The rest of the states lies in shells that aren't named, such as most elements' outer s, or in no orbital, as between the atoms. Most metals' empty p shells aren't projected on, so their neighbours' counts and shares take in part of that weight.", "These states are calculated without spin–orbit coupling, which would split Sb 5p.", "The remaining notes are on the crystal's structure and ground state.", "Nearly all the compounds of Fr from which the hull is built are copies of like elements' compounds, so a missing competing phase is likelier than usual.", "In our tests on thirteen oxides of pentavalent V, the gap in r²SCAN was from 13% narrower than the measured one to 30% wider, and more often wider."], "values": {"filled_shells": {"V 3d": {"electrons_per_atom": 2.9, "centre_eV": -2.77, "lower_mark_eV": -4.8, "upper_mark_eV": -1.6}, "Sb 5s": {"electrons_per_atom": 0.6, "centre_eV": -7.83, "lower_mark_eV": -7.9, "upper_mark_eV": -7.7}, "Sb 5p": {"electrons_per_atom": 1.0, "centre_eV": -4.81, "lower_mark_eV": -5.0, "upper_mark_eV": -3.1}, "O 2p": {"electrons_per_atom": 4.9, "centre_eV": -1.9, "lower_mark_eV": -4.5, "upper_mark_eV": -0.3}}, "shares_within_0.3_eV_of_the_valence_band_top_percent": {"O 2p": 97, "V 3d": 1, "the rest": 2}, "shares_within_0.3_eV_of_the_conduction_band_bottom_percent": {"V 3d": 59, "O 2p": 20, "Sb 5s": 12, "the rest": 9}, "shares_of_the_highest_filled_state_percent": {"O 2p": 97, "V 3d": 1, "the rest": 2}, "shares_of_the_lowest_empty_state_percent": {"V 3d": 61, "O 2p": 18, "Sb 5s": 12, "Sb 5p": 1, "the rest": 8}}, "structure": {"cell": {"a": 5.362, "c": 8.655}, "sites": [["Fr", "1a", 0, 0, 0], ["V", "2d", "1/3", "2/3", 0.306], ["Sb", "1b", 0, 0, 0.5], ["O", "2d", "1/3", "2/3", 0.1195], ["O", "6g", 0.069, 0.3242, 0.3658]], "relaxed_in": "r²SCAN", "starting_structure": "a guess, made by putting other elements into another crystal's structure, with its cell estimated from like compounds, by learned potentials and a fit to DFT's volumes"}, "ground_state": {"method": "r²SCAN", "program": "our DFT code", "energy_above_hull_meV_per_atom": 0, "magnetic_order": "none"}, "run_times": {"this_property": ["Our DFT code, r²SCAN single point with density of states (12 atoms, 108 k-points, 1,008-point k-mesh for the density of states): 24 s on 16 vCPUs (Intel Xeon)."]}}